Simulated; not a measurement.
{"formula": "AlB12H12", "space_group": "P-1", "property": "Bader charges", "method": {"name": "r²SCAN+rVV10, with Bader's analysis of the density", "program": "our DFT code", "known_error": "In our tests on over 100 crystals, our DFT code's and VASP's mean charges of an element differed by 0.01 e in the median, and by about 0.3 e at most, in perchlorates, where our DFT code's match a calculation with all the electrons."}, "notes": ["Sites are numbered by element in the order of the structure's list, and are given only where an element's atoms differ by 0.05 e or more.", "A Bader charge is not an oxidation state: in a salt it's usually smaller, and in an alloy it also counts how the atoms share the space.", "Our own script averages the atoms' charges, and gives any maximum of the density on a bond between two like atoms of a non-metal or metalloid to those atoms.", "The remaining notes are on the crystal's structure and ground state.", "r²SCAN+rVV10 can choose the wrong magnetic order, or give one to a crystal that really has none."], "caution": "The crystal's structure or ground state is in some doubt; see the notes after the results.", "structure": {"cell": {"a": 6.556, "b": 6.985, "c": 10.776, "alpha": 88.06, "beta": 88.62, "gamma": 65.98}, "sites": [["Al", "2i", 0.2294, 0.0482, 0.2536], ["B", "2i", 0.0094, 0.6001, 0.1796], ["B", "2i", 0.0501, 0.0562, 0.6643], ["B", "2i", 0.0686, 0.8231, 0.196], ["B", "2i", 0.0673, 0.6655, 0.33], ["B", "2i", 0.1432, 0.1599, 0.9055], ["B", "2i", 0.1557, 0.4122, 0.6893], ["B", "2i", 0.1823, 0.9431, 0.8087], ["B", "2i", 0.191, 0.1975, 0.5913], ["B", "2i", 0.284, 0.3061, 0.835], ["B", "2i", 0.3415, 0.9551, 0.6758], ["B", "2i", 0.3979, 0.0276, 0.8258], ["B", "2i", 0.4036, 0.1787, 0.6932], ["H", "2i", 0.0355, 0.0344, 0.3966], ["H", "2i", 0.1233, 0.1461, 0.0149], ["H", "2i", 0.1555, 0.571, 0.6457], ["H", "2i", 0.1359, 0.4504, 0.1268], ["H", "2i", 0.1867, 0.7809, 0.8496], ["H", "2i", 0.2101, 0.21, 0.4815], ["H", "2i", 0.2342, 0.5634, 0.3841], ["H", "2i", 0.2436, 0.8229, 0.1522], ["H", "2i", 0.3735, 0.3892, 0.8947], ["H", "2i", 0.4248, 0.8158, 0.3521], ["H", "2i", 0.4355, 0.0828, 0.1173], ["H", "2i", 0.5341, 0.1992, 0.3737]], "relaxed_in": "r²SCAN+rVV10", "starting_structure": "a guess, made by putting other elements into another crystal's structure, and relaxing or resizing it with learned potentials"}, "values": {"mean_charges_e": {"Al": 1.74, "B": 0.49, "H": -0.64}, "charges_of_unlike_sites_e": {"B1": 0.64, "B2": 0.25, "B3": 0.16, "B4": 0.64, "B5": 0.63, "B6": 0.64, "B7": 0.6, "B8": 0.64, "B9": 0.62, "B10": 0.63, "B11": 0.3, "B12": 0.16, "H1": -0.69, "H2": -0.62, "H3": -0.61, "H4": -0.62, "H5": -0.6, "H6": -0.62, "H7": -0.6, "H8": -0.7, "H9": -0.61, "H10": -0.7, "H11": -0.68, "H12": -0.6}, "mean_basin_volumes_Å3": {"Al": 12.2, "B": 6.6, "H": 10.3}}, "ground_state": {"method": "r²SCAN+rVV10", "program": "our DFT code", "energy_above_hull_meV_per_atom": 0, "magnetic_order": "antiferromagnetic", "kind_of_order_is_decided_in_this_method": false}, "notes_on_the_results": {"notes": ["The basins leave out 4% of the cell, where the density is under 0.001 electrons per bohr³.", "The remaining notes are on the crystal's structure and ground state.", "Started from a learned potential's guess instead, DFT relaxes the crystal into another form, with space group P-1 and 8.76 Å³ per atom, which is 27 meV per atom lower, and which the energy above the hull doesn't count.", "Where a spin is spread over several atoms, as here, the gap in r²SCAN+rVV10 was typically about half of HSE06's in our tests."]}, "run_times": {"this_property": ["Our DFT code, r²SCAN+rVV10 single point with Bader charges (100 atoms, 45 k-points, spin-polarised): 1.9 min on 16 vCPUs (AMD EPYC)."]}}